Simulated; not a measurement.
{"title": "Electromigration barriers: the Al antisite with a vacancy in Al2La", "crystal": {"formula": "Al2La", "structure": "C15", "space group": "Fd-3m (227)", "r²SCAN conventional cell's edges in Å, and its angles": [8.134, 8.134, 8.134, 90.0, 90.0, 90.0]}, "method": "Plane-wave PAW DFT in our DFT code, in a periodic cell of 96 sites, at the perfect crystal's lattice at 0 K, with no spin–orbit coupling or zero-point energy. The learned potential PET-MAD proposed the starting structures, and gives none of the values. Structures and vibrations are r²SCAN's, without spin, with 0.25 eV of Gaussian smearing and k-points about 0.22 Å⁻¹ apart. Energies are single points on an interpolated mesh that is three times as fine, extrapolated from 0.15 eV of smearing to none, each with a search for lower electronic and magnetic states at 0.39 Å⁻¹. PBEsol and RPBE take those structures, scaled to their own volumes of the crystal. The smooth cutoff's middle is 360 eV in r²SCAN and 360 eV in the others. Each energy is corrected to zero pressure, by r²SCAN's stress and bulk modulus. The vibrations of the saddle of hop 3 and the saddle of hop 4 were run separately, in 19 minutes on an H100, and aren't among its listed runs.", "lab_check": "This method missed its lab check. The main method differed from the measured values of 12 energies of vacancies' formation and migration by 12% on average; 5 elements' activation energies of self-diffusion by 3% on average; 5 elements' diffusion coefficients at high temperatures by a factor of 6.9 on average (all too low); 7 tracers' activation energies in compounds by 27% on average (5 too high); and 4 tracers' diffusion coefficients in compounds by a factor of 110 on average (all too low). Those are in Al, Co, Cu, Mo, MoSi2, Ni2Si, Ni3Al, NiAl, TiAl and W, and we found no firm value for Ru, Rh or Ir. Only the compounds' tracers were outside our limits. Compounds were taken as exactly stoichiometric, though a slight excess of one element can move their energies by more than these misses.", "our_tests": "In r²SCAN, in five or six crystals of high symmetry, cells of over twice the size moved 24 single defects' formation energies by 2% on average (0.13 eV at most), and 10 vacancies' barriers by 2% (0.08 eV). One of those cells' 9 searches for an interstitial missed its lowest form, by 0.2 eV. Denser k-points moved such energies by under 1% on average, and prefactors by up to threefold. A second search, on another potential, repeated 20 of 20 defects' barriers, and VASP's single points differed on 13 by under 1% on average (0.04 eV at most). A search can still miss a lower form or route. ", "about": "As this defect travels it carries 1 Al atom with it and 2 La atoms the other way. A migration barrier is the highest saddle of the lowest route found on which the defect advances without end, over the lowest form that has the same atoms, which needn't lie on that route. How much it carries depends on its number too, so the activation energy adds its formation energy, with atoms taken from or given to the bulk. That is an effective energy at 300 °C, with the chemical potentials that the bulk's single defects set at the exact composition. Rates are from classical harmonic transition-state theory, with the forms in equilibrium with each other, and are poor for barriers under about 0.15 eV. All methods use r²SCAN's vibrations of all the free atoms, in which any mode under 1.0 THz counts as that, but for a saddle's unstable one. Diffusion is that of a walk on the listed hops. A hop with no prefactor of its own takes that of r²SCAN's limiting one, and a form with no vibrations of its own takes the entropy of r²SCAN's lowest. The walk's count of parallel paths can be threefold off. The temperatures stand for a working chip, an accelerated test and the hottest step in making its wiring, at zero pressure. The current's force isn't calculated here. Lengths are in Å, volumes in Å³, charges in e and moments in μB. Bader charges are rough, and are left out where the program found their basins unstable.", "search": {"about": "The potential tried hops of near atoms of either element into an empty site, and of two in a chain where one alone fell back. The defect had to stay within about 5 Å across, with at most three further misplaced atoms or empty sites. It sought no saddle over 7 eV. r²SCAN screened the likely hops by single points, and refined the lowest routes by climbing-image elastic bands.", "on the potential": {"forms": 38, "elastic bands": 252}, "in r²SCAN": {"single points": 22, "relaxations": 6, "elastic bands": 7}}, "effective formation energy of its lowest form, eV": {"r²SCAN": 3.1, "PBEsol": 2.97, "RPBE": 2.82, "spread": "0.28 eV, or 9% of their mean size"}, "binding energy of form 1 against its parts far apart (La vacancy and Al on La's site), in eV, positive if bound": {"r²SCAN": 0.0, "PBEsol": -0.02, "RPBE": -0.01}, "supercell": [[8.1341, 8.1341, 8.1341], [-8.1341, 8.1341, 8.1341], [8.1341, -8.1341, 8.1341]], "perfect crystal, in r²SCAN": {"Al": {"mean Bader charge": -0.55, "mean Bader volume": 21.9}, "La": {"mean Bader charge": 1.1, "mean Bader volume": 23.54}}, "forms, with energies over each method's lowest": [{"form": 1, "energy, eV": {"r²SCAN": 0.0, "PBEsol": 0.0, "RPBE": 0.0}, "in r²SCAN": {"parts": [{"part": "La vacancy", "neighbours": {"La": "1 at 3.20, 2 at 3.26, 1 at 3.33", "Al": "2 at 3.40, 2 at 3.41, 4 at 3.42, 3 at 3.44, 1 at 3.52"}, "neighbours in the perfect cell": {"Al": "12 at 3.37", "La": "4 at 3.52"}, "neighbours' mean Bader charges": {"La": 1.18, "Al": -0.52}}, {"part": "Al on La's site", "neighbours": {"Al": "2 at 2.78, 1 at 2.87, 2 at 3.24", "La": "1 at 3.24, 2 at 3.28"}, "Bader charge": -0.17, "Bader volume": 23.3}], "the parts' distances from each other, from an antisite's lattice site": [5.75], "other atoms far off any site, with that distance": [["Al", 0.68]], "structure": {"elements, in order": "Al65La30", "positions": [[0.9831, 0.9551, 0.983], [0.9735, 2.9839, 3.0195], [2.9828, 0.9563, 2.9828], [3.0194, 2.9838, 17.2418], [5.057, 0.9985, 5.057], [5.0685, 3.0214, 7.1138], [7.1071, 0.952, 7.107], [-1.0202, 11.1557, 13.2028], [5.1026, -3.0411, 9.1518], [5.1272, -0.9761, 11.1517], [7.1436, -3.057, 11.1854], [7.1628, -1.0276, 9.1799], [9.2196, 0.9049, 9.2195], [9.1854, 2.995, 11.2275], [11.2292, 0.9454, 11.2291], [3.0934, 11.1291, 17.3196], [13.2443, 0.9702, 13.2442], [5.0915, -5.0917, 7.1204], [7.106, -7.1532, 7.1059], [-1.0137, 3.0425, 13.2256], [0.9927, 5.0877, 5.1325], [1.001, 7.1333, 7.1443], [3.0664, 5.0878, 7.0856], [11.2259, -1.0312, 13.291], [1.0459, 1.0451, 9.115], [1.028, 3.0627, 11.1692], [3.1021, 1.0496, 11.1425], [3.0771, 3.068, 9.1304], [5.0392, 5.1065, 9.1627], [5.0439, 7.1467, 11.2117], [7.0819, 5.105, 11.2224], [7.0612, 7.1359, 9.1598], [5.1177, 1.0467, 13.174], [5.0876, 3.0497, 15.249], [7.1006, 1.0439, 15.271], [7.1213, 3.0455, 13.2008], [9.1503, 5.0848, 13.1907], [1.0348, -0.9959, 7.0874], [3.0455, -3.0437, 7.1054], [3.0246, -1.0274, 5.029], [-3.0776, 5.0849, 9.1504], [-3.1051, 7.1069, 11.1587], [-1.0288, 5.0904, 11.1796], [-1.0467, 7.1384, 9.1689], [0.9809, 9.1793, 9.18], [0.9964, 11.2022, 11.2114], [3.0084, 9.1838, 11.2361], [11.1692, 3.0626, 17.2963], [1.0177, 5.0931, 13.2366], [1.0458, 7.1065, 15.297], [3.0512, 5.0771, 15.2777], [3.0176, 7.1581, 13.2613], [5.0398, 9.1808, 13.2519], [-3.0674, 3.0455, 7.1214], [-0.9973, 1.0439, 7.1005], [-1.0193, 3.0496, 5.0876], [5.1324, 5.0877, 17.261], [5.1569, 7.1028, 19.3602], [7.0861, 5.0878, 19.3346], [7.1443, 7.1332, 17.2693], [1.0288, 13.2407, 13.1734], [-7.1083, 7.136, 7.0612], [-5.0457, 5.105, 7.082], [3.0776, -0.9874, 13.1781], [4.498, 3.7619, 4.4988], [6.189, 5.9422, 6.1889], [1.8524, -2.232, 1.8524], [8.1769, -0.0297, 12.2144], [10.1745, 2.0348, 14.271], [4.0575, -4.0759, 4.0575], [6.0888, -2.0591, 6.0888], [8.1568, -4.0827, 8.1567], [10.3841, -2.271, 10.3843], [4.0472, 8.1143, 8.138], [-2.0819, 2.0367, 2.0394], [4.0739, 4.0807, 12.1907], [6.093, 6.1319, 14.2336], [-0.0038, -0.0041, 4.0375], [2.0897, 2.0998, 5.9775], [8.1227, 4.088, 16.2848], [2.0811, -1.9943, 10.1332], [4.0895, 0.017, 8.1076], [6.2707, 2.1721, 10.0229], [-0.0265, 8.1512, 12.2235], [1.889, 10.3062, 14.4049], [-4.0774, 4.0808, 4.0739], [-2.0346, 6.132, 6.0931], [4.0803, 8.1044, 16.3111], [-1.9973, 2.0347, 10.1745], [0.0166, 4.0881, 8.1227], [1.9989, 6.1399, 10.2151], [0.0041, -0.0197, 12.1813], [2.0395, 2.0368, 14.1863], [-4.0966, 8.1301, 8.1304], [-2.1568, 10.2342, 10.2241]]}}}, {"form": 2, "energy, eV": {"r²SCAN": 0.32, "PBEsol": 0.3, "RPBE": 0.32}, "in r²SCAN": {"parts": ["La vacancy", "Al on La's site"], "the parts' distances from each other, from an antisite's lattice site": [3.52], "other atoms far off any site, with that distance": [["Al", 0.92]]}}, {"form": 3, "energy, eV": {"r²SCAN": 1.21, "PBEsol": 1.07, "RPBE": 1.1}, "in r²SCAN": {"parts": ["Al vacancy", "Al on La's site", "Al on La's site"], "the parts' distances from each other, from an antisite's lattice site": [3.37, 3.37, 5.75], "other atoms far off any site, with that distance": [["Al", 0.73], ["Al", 0.73]]}}, {"form": 4, "energy, eV": {"r²SCAN": 1.24, "PBEsol": 1.09, "RPBE": 1.12}, "in r²SCAN": {"parts": ["Al vacancy", "Al on La's site", "Al on La's site"], "the parts' distances from each other, from an antisite's lattice site": [3.37, 3.37, 5.75], "other atoms far off any site, with that distance": [["Al", 0.75], ["Al", 0.68]]}}, {"form": 5, "energy, eV": {"r²SCAN": 1.28, "PBEsol": 1.11, "RPBE": 1.16}, "in r²SCAN": {"parts": ["Al vacancy", "Al on La's site", "Al on La's site"], "the parts' distances from each other, from an antisite's lattice site": [3.37, 3.37, 5.75], "other atoms far off any site, with that distance": [["Al", 0.71], ["Al", 0.68]]}}, {"form": 6, "energy, eV": {"r²SCAN": 1.29, "PBEsol": 1.11, "RPBE": 1.15}, "in r²SCAN": {"parts": ["Al vacancy", "Al on La's site", "Al on La's site"], "the parts' distances from each other, from an antisite's lattice site": [3.37, 3.37, 5.75], "other atoms far off any site, with that distance": [["Al", 0.67], ["Al", 0.67]]}}], "hops, with energies likewise": [{"hop": 1, "from form": 2, "to form": 2, "moves": ["Al goes 1.69 Å along about ⟨111⟩"], "saddle, eV": {"r²SCAN": 0.38, "PBEsol": 0.44, "RPBE": 0.43}}, {"hop": 2, "from form": 1, "to form": 2, "moves": ["La goes 3.09 Å along about ⟨1-11⟩, from La's site to La's site"], "saddle, eV": {"r²SCAN": 0.95, "PBEsol": 0.99, "RPBE": 0.86}}, {"hop": 3, "from form": 6, "to form": 4, "moves": ["Al goes 1.11 Å along about ⟨10-1⟩"], "saddle, eV": {"r²SCAN": 1.33, "PBEsol": 1.1, "RPBE": 1.18}, "r²SCAN Vineyard prefactor from form 1, THz": 85.0}, {"hop": 4, "from form": 5, "to form": 4, "moves": ["Al goes 1.17 Å along about ⟨110⟩"], "saddle, eV": {"r²SCAN": 1.33, "PBEsol": 1.1, "RPBE": 1.19}, "r²SCAN Vineyard prefactor from form 1, THz": 95.0}, {"hop": 5, "from form": 3, "to form": 1, "moves": ["Al goes 3.4 Å along about ⟨112⟩, from La's site to Al's site", "Al goes 1.15 Å along about ⟨01-1⟩"], "saddle, eV": {"r²SCAN": 1.49, "PBEsol": 1.37, "RPBE": 1.37}, "r²SCAN Vineyard prefactor from form 1, THz": 7.7}, {"hop": 6, "from form": 5, "to form": 1, "moves": ["Al goes 3.71 Å, from La's site to Al's site", "Al goes 1.2 Å along about ⟨101⟩"], "saddle, eV": {"r²SCAN": 1.51, "PBEsol": 1.26, "RPBE": 1.33}, "r²SCAN Vineyard prefactor from form 1, THz": 85.0}], "directions": {"in any direction": {"the hops in one period of r²SCAN's route, each in some orientation and sense": [5, 2, 1, 2, 5, 5, 2, 1, 2, 5], "limiting hop": {"r²SCAN": 5, "PBEsol": 6, "RPBE": 6}, "migration barrier, eV": {"r²SCAN": 1.49, "PBEsol": 1.26, "RPBE": 1.33, "spread": "0.23 eV, or 17% of their mean size"}, "activation energy, with its formation, eV": {"r²SCAN": 4.59, "PBEsol": 4.23, "RPBE": 4.15, "spread": "0.44 eV, or 10% of their mean size"}, "r²SCAN migration volume": 3.5, "rates": {"r²SCAN unstable mode, i THz": 1.9, "r²SCAN Vineyard prefactor from form 1, in the fixed cell, THz": 7.7, "prefactor with thermal expansion, as used, THz": 15.0, "prefactor in a method with another limiting hop or lowest form, from r²SCAN's vibrations of those, with thermal expansion, as used, THz": {"PBEsol": 65.0, "RPBE": 65.0}, "log10 of the passages over one such saddle each way, per second, over the number of defects in the lowest form": {"100 °C": {"r²SCAN": -7.0, "PBEsol": -3.3, "RPBE": -4.2, "spread": 3.7}, "300 °C": {"r²SCAN": 0.0, "PBEsol": 2.7, "RPBE": 2.1, "spread": 2.7}, "400 °C": {"r²SCAN": 2.0, "PBEsol": 4.3, "RPBE": 3.8, "spread": 2.3}}}, "log10 of the defect's own diffusion coefficient at 300 °C, in cm²/s": {"r²SCAN": -15.2, "PBEsol": -13.2, "RPBE": -13.8}, "limiting saddle, in r²SCAN": {"moving atoms": [{"element": "Al", "off the straight line": 0.64, "neighbours": {"Al": "2 at 2.64, 1 at 2.82", "La": "1 at 3.06, 1 at 3.10"}, "Bader charge": -0.45, "Bader volume": 27.4}, {"element": "Al", "off the straight line": 0.07, "neighbours": {"Al": "1 at 2.78, 2 at 2.82, 1 at 3.18, 1 at 3.38", "La": "1 at 3.20, 2 at 3.24"}, "Bader charge": -0.24, "Bader volume": 24.6}], "structure": {"elements, in order": "Al65La30", "positions": [[0.9872, 0.9503, 0.9785], [0.9776, 3.0144, 2.9935], [2.9916, 0.8973, 2.9685], [3.0426, 3.0099, 17.3305], [5.0554, 0.9024, 5.1346], [7.6261, 3.4647, 6.9836], [7.1137, 0.8802, 7.0893], [-3.116, 11.1595, 15.2132], [5.094, -3.0422, 9.1508], [5.1232, -0.9706, 11.1597], [7.1293, -3.0437, 11.1814], [7.1534, -1.0129, 9.1603], [9.2207, 0.977, 9.1858], [9.185, 2.9959, 11.2354], [11.2245, 0.9723, 11.2064], [3.0986, 11.1341, 17.2944], [13.2301, 0.9849, 13.215], [5.0845, -5.0921, 7.1102], [7.1056, -7.1514, 7.099], [-1.0124, 3.0309, 13.2075], [0.9925, 5.1257, 5.0909], [0.998, 7.1385, 7.1496], [3.045, 5.1294, 7.1577], [11.2079, -1.0867, 13.2207], [1.0544, 1.0531, 9.1028], [1.0327, 3.0534, 11.1713], [3.0967, 1.0523, 11.1545], [3.0853, 3.0801, 9.1244], [5.0522, 5.1383, 9.1702], [5.0608, 7.1371, 11.1991], [7.0743, 5.1136, 11.2346], [7.0549, 7.1219, 9.1324], [5.1138, 1.0469, 13.1879], [5.0841, 3.0416, 15.298], [7.0926, 1.0426, 15.296], [7.1176, 3.047, 13.2194], [9.1458, 5.0846, 13.208], [1.0434, -0.979, 7.0826], [3.0386, -3.0455, 7.1104], [3.0242, -1.0331, 5.0456], [-3.0691, 5.0826, 9.1408], [-3.099, 7.0954, 11.1499], [-1.0279, 5.0819, 11.1686], [-1.05, 7.1495, 9.1785], [0.9856, 9.1737, 9.1869], [1.046, 11.2364, 11.1927], [3.0401, 9.1616, 11.2026], [11.1673, 3.0693, 17.3038], [1.0246, 5.0795, 13.2241], [1.0439, 7.0962, 15.2852], [3.0657, 5.0695, 15.2805], [3.0496, 7.1197, 13.2307], [5.0939, 9.1693, 13.2219], [-3.0286, 3.0528, 7.113], [-0.9597, 1.0515, 7.0834], [-0.9892, 3.0612, 5.0667], [5.0954, 5.1013, 17.2889], [5.1157, 7.153, 19.3018], [7.1474, 5.0968, 19.3442], [7.1508, 7.1248, 17.2852], [0.9764, 13.1516, 13.2919], [-7.1139, 7.1333, 7.0604], [-5.0411, 5.0861, 7.0801], [3.072, -1.0012, 13.209], [4.4637, 4.5378, 3.716], [6.0788, 6.0071, 6.1056], [1.8288, -2.2544, 1.8269], [8.1696, 0.0032, 12.2022], [10.1696, 2.0376, 14.2721], [4.0507, -4.0795, 4.0474], [6.106, -2.0828, 6.09], [8.1536, -4.0907, 8.1427], [10.2374, -2.1403, 10.2449], [4.0471, 8.1241, 8.1232], [-2.0678, 2.0403, 2.0243], [4.0875, 4.0752, 12.1968], [6.1, 6.124, 14.2517], [0.01, -0.0013, 4.0328], [2.2213, 2.2167, 5.8705], [8.1142, 4.0703, 16.305], [2.0728, -1.9872, 10.1395], [4.07, 0.0166, 8.1279], [6.2639, 2.177, 10.0219], [-0.0076, 8.1095, 12.2236], [2.0707, 10.164, 14.3069], [-4.08, 4.0853, 4.0812], [-2.0271, 6.138, 6.0997], [4.0836, 8.1317, 16.2717], [-1.9852, 2.0356, 10.1598], [0.036, 4.0818, 8.1058], [1.9826, 6.1345, 10.2121], [0.0216, -0.0427, 12.2076], [2.0452, 2.0358, 14.1945], [-4.0969, 8.1315, 8.1384], [-2.1135, 10.2569, 10.3441]]}}}}, "for reference, copper's vacancy, calculated alike": {"migration barrier, eV": {"r²SCAN": 0.81, "PBEsol": 0.82, "RPBE": 0.69}, "activation energy, with its formation, eV": {"r²SCAN": 1.96, "PBEsol": 2.07, "RPBE": 1.68}}, "run_times": ["r²SCAN relaxation of the crystal, and its stresses in each functional, in our DFT code (6 atoms): 45 s on 16 vCPUs (AMD EPYC).", "r²SCAN relaxation in our DFT code (96 atoms): 11 s on 16 vCPUs (AMD EPYC).", "r²SCAN single point, with a search for lower electronic states, in our DFT code, 13 runs (95 to 96 atoms): 12 to 25 s each on one H200.", "PBEsol single point, with a search for lower electronic states, in our DFT code, 13 runs (95 to 96 atoms): 10 to 11 s each on one H200.", "RPBE single point, with a search for lower electronic states, in our DFT code, 13 runs (95 to 96 atoms): 10 to 17 s each on one H200.", "r²SCAN vibrations in our DFT code, 5 runs (95 to 96 atoms): 12 to 476 s each on one H200.", "search for forms and paths on a learned potential (95 atoms): 1,348 s on 16 vCPUs (Intel Xeon).", "r²SCAN single points on proposed structures in our DFT code, 4 runs (95 atoms): 11 to 15 s each on one H200.", "r²SCAN relaxation in our DFT code, 6 runs (95 atoms): 8 to 9 s each on one H200.", "r²SCAN climbing-image elastic band in our DFT code, 7 runs (95 atoms): 16 to 24 s each on one H200."]}